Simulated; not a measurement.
{"formula": "NaRaPS4", "space_group": "P2_1/m", "property": "effective masses", "method": {"name": "r²SCAN+rVV10 without spin–orbit coupling or phonons, as the bare bands' conductivity masses, averaged over each edge's carriers at 300 K", "program": "The DFT code and BoltzTraP2 26.3.1", "known_error": "In our tests against HSE06 with spin–orbit coupling, r²SCAN's mean masses were 8% off for the electrons of 12 semiconductors and 13% off for the holes of nine, which were mostly too light."}, "notes": ["A carrier's mass is the harmonic mean over directions.", "The distance to the next band is the least at one k-point, among the states within 0.1 eV of the edge.", "Coordinates of k are in the reciprocal axes of the conventional cell.", "The remaining notes are on the crystal's structure and ground state.", "Nearly all the compounds of Ra from which the hull is built are copies of like elements' compounds, so a missing competing phase is likelier than usual.", "The gap in r²SCAN+rVV10 is typically 20 to 30% too narrow, by our tests."], "structure": {"cell": {"a": 6.745, "b": 6.689, "c": 8.812, "beta": 102.01}, "sites": [["Na", "2e", 0.2157, 0.25, 0.0297], ["Ra", "2e", 0.2256, 0.25, 0.5367], ["P", "2e", 0.8001, 0.25, 0.7311], ["S", "2e", 0.5787, 0.25, 0.8537], ["S", "2e", 0.6921, 0.25, 0.492], ["S", "4f", 0.0161, 0.5045, 0.2205]], "relaxed_in": "r²SCAN+rVV10", "starting_structure": "a guess, made by putting other elements into another crystal's structure, with its cell estimated from like compounds, by learned potentials and a fit to DFT's volumes"}, "values": {"electron_mass_mₑ": 0.88, "electron_masses_by_direction_mₑ": {"along b": 0.59, "at 19° from [10−1]": 0.69, "at 4° from [101]": 3.5}, "electron_density_of_states_mass_mₑ": 1.2, "effective_density_of_conduction_states_at_300_K_per_cm3": 3.2e+19, "conduction_bottom_at": "zone-boundary point k = (0.5, 0, 0)", "distance_to_the_next_conduction_band_eV": 0.66, "hole_mass_mₑ": 1.2, "hole_masses_by_direction_mₑ": {"along b": 0.52, "at 20° from [10−1]": 2.2, "at 5° from [101]": 11}, "hole_density_of_states_mass_mₑ": 2.6, "effective_density_of_valence_states_at_300_K_per_cm3": 1.1e+20, "valence_top_at": "zone-boundary point k = (0.5, 0, −0.5)", "distance_to_the_next_valence_band_eV": 0.05}, "ground_state": {"method": "r²SCAN+rVV10", "program": "dft", "energy_above_hull_meV_per_atom": 45, "magnetic_order": "none"}, "run_times": {"this_property": ["r²SCAN+rVV10 single point with band energies, 5 runs (14 atoms, 24 k-points): from 20 s to 83 s (both of those: bands at 320 k-points) on 16 vCPUs, summing to 3.9 min.", "r²SCAN+rVV10 single point with band energies (14 atoms, 24 k-points, bands at 1 k-point): 36 s on 4 vCPUs (Intel Xeon).", "BoltzTraP2, band interpolation and Boltzmann transport (14 atoms, 6 bands, 491 irreducible k-points): 4 s on 4 vCPUs (AMD EPYC).", "Together these used 65 vCPU-minutes."]}}